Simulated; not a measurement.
{"material": "P3₁21 Te(10-10) on Fm-3m NiO(100)", "family": "junctions of semiconductors and insulators", "design": {"substrate": "NiO", "film": "Te", "fit": 1}, "method": "One abrupt interface between two stoichiometric slabs in vacuum, at 0 K, with the film strained to the substrate. Indices are on the axes of each space group's standard setting. Each crystal was relaxed beforehand in r²SCAN+rVV10 in VASP. The learned potential PET-MAD ranked its faces and endings, and with D3 chose the arrangement, and but for magnetic metals and some other magnets set the film's thinning and inner displacements and each slab's far face, which DFT holds as they are. r²SCAN+rVV10 in our DFT code (PAW, 480 eV, dipole correction) relaxed up to 6 Å on each side of the interface, and the same atoms of each slab alone, for up to three pairs of endings. The values are those of the pair with the highest work of separation less the cost of its two cuts, which is the potential's less what the bare slabs gain in DFT. Band edges are those of the unstrained bulk crystals in HSE06, plus any spin–orbit shift from r²SCAN in VASP, lined up by the atoms' potentials in each slab's middle, and followed to the interface along any field there.", "check_against_measurements": {"summary": "The valence offsets were compared with published measurements on 103 pairs, whatever face was measured, and the conduction offsets on 40, many of them derived from measured gaps. They were 0.91 and 0.93 eV off (root mean square). Half of the valence offsets were within 0.38 eV, but 19 missed by over 1 eV, and the worst by 3.9 eV. Sorted afterwards, those with a face that is said to be made neutral by a partly filled plane, or with a warning of a field, did no better than predicting no change, and those with a gap of over 6 eV were about 1.2 eV off. The work and the dipole are unchecked. About a fifth of the library was added after this comparison: most of its magnets, ordered alloys and semimetals, every crystal of over 24 atoms, and those with Pr, Nd or a noble gas.", "properties": {"valence offset": {"bar": "missed, with a mean error in a change of 0.92 eV, against a bar of 0.35 and 1.76 for predicting no change", "least_change_taken_as_resolved": "0.95 eV"}, "conduction offset": {"bar": "missed, with a mean error in a change of 0.70 eV, against a bar of 0.35 and 1.42 for predicting no change", "least_change_taken_as_resolved": "0.95 eV"}}}, "known_limit": "Our DFT code often warns that a k-mesh, which is shifted off Γ, lacks the crystal's symmetry. For 107 bulk crystals with that warning, the HSE06 gaps were within 0.1 eV of VASP's. Its effect on the slabs is untested.", "warnings": ["HSE06 can miss a magnet's gap by over 1 eV. It makes those of iron(III)'s and chromium(III)'s oxides too wide, and those of manganese(II)'s compounds too narrow.", "Nothing tests how far the two crystals would react in time, or whether this interface could be grown. Other faces, endings or oxygen contents can give very different values."], "substrate": {"formula": "NiO", "space_group": "Fm-3m", "lattice_lengths_A": [4.149, 4.149, 4.149], "face": "(100)", "cells_in_the_ending": 1, "outer_planes_before_relaxing": "Ni₂O₂, Ni₂O₂ at 2.1 Å", "on_the_relaxed_bare_face": "each element's outermost atom lies at a depth of 0.0 Å for O and 0.0 Å for Ni", "space_group_note": "The group is that without the spins. The cell was relaxed in a magnetic order of lower symmetry.", "hse06_gap_eV": 4.63, "r2scan_rvv10_gap_without_spin_orbit_coupling_eV": 2.4, "spin_orbit_coupling_included": false, "bare_ionisation_energy_eV": 6.06, "bare_electron_affinity_eV": 1.44}, "film": {"formula": "Te", "space_group": "P3_121", "lattice_lengths_A": [4.467, 4.467, 5.95], "face": "(10-10)", "cells_in_the_ending": 1, "outer_planes_before_relaxing": "Te, Te at 1.0 Å, Te at 2.1 Å", "note": "The lattice lengths are the unstrained crystal's, and the bare levels the strained film's.", "hse06_gap_eV": 0.41, "r2scan_rvv10_gap_without_spin_orbit_coupling_eV": 0.34, "spin_orbit_coupling_included": true, "bare_ionisation_energy_eV": 4.65, "bare_electron_affinity_eV": 4.24}, "fit": "2 cells of Te(10-10) on 3 of NiO(100), with [0001] along [01-1], in 51.6 Å² and 144 atoms; the film is strained by −1.4% and −1.5% in the plane and +2.3% along its normal", "values": {"valence_offset_eV": 1.33, "conduction_offset_eV": -2.88, "work_of_separation_J_per_m2": 0.62, "shortest_distance_across_A": 2.69, "interface_dipole_eV": -0.08, "alignment": "straddling (type I), with the lower conduction edge in Te and the higher valence edge in Te"}, "standard_errors": {}, "definitions": {"valence_offset_eV": "The film's valence edge less the substrate's.", "conduction_offset_eV": "The film's conduction edge less the substrate's.", "work_of_separation_J_per_m2": "The energy to part the interface into two relaxed slabs, with the film still strained.", "shortest_distance_across_A": "The shortest distance between an atom of the substrate and one of the film.", "interface_dipole_eV": "How far joining raises the film's levels against the substrate's, from where a common vacuum level puts them."}, "search": ["the learned potential PET-MAD, with D3's dispersion, relaxed 32 placings, and has a work of separation of 0.56 J/m² for this one", "NiO ends, before relaxing and in one cell of its face, in Ni₂O₂, Ni₂O₂ at 2.1 Å", "Te ends, before relaxing and in one cell of its face, in Te, Te at 1.0 Å, Te at 2.1 Å", "Te is chiral, and the search may have laid it in either hand", "the potential has no spin, and was given Mg in place of Ni"], "other_endings": [], "bonding": "shortest distance across 2.69 Å (Te–Ni, the film's atom first); contacts within 1.17 times their covalent radii and 0.7 Å of both atoms' shortest: Te–Ni 5.8 per nm² at 2.69–2.99 Å", "magnetism": ["bulk NiO is antiferromagnetic, with 1.6 µB on Ni, which came lowest from 3 collinear starts in VASP's r²SCAN before it was relaxed, by 170 meV for each magnetic atom; longer and non-collinear orders weren't tried, and the real crystal's may differ", "in our DFT code's spheres, which differ from VASP's, its magnetic atoms nearest the interface have 1.5 to 1.6 µB on Ni, against 1.6 µB on Ni at the bare face; inside the slab they have 1.6 µB on Ni", "NiO's cells are counted as magnetic ones, and its slab's moments needn't cancel", "with spins started as in the bulk, the joined cell has 0.0 µB, and its parts 0.0"], "moments_of_the_structures_atoms_bohr_magnetons": [1.56, 0.06, -1.56, -0.06, 1.58, -0.03, -1.58, 0.03, 1.56, -0.0, -1.56, 0.0, 1.57, -0.0, -1.57, 0.0, 1.57, -0.0, -1.57, 0.0, 1.57, 0.0, -1.57, -0.0, 1.56, -0.01, -1.56, 0.01, 1.57, 0.03, -1.56, -0.03, 1.55, -0.05, -1.54, 0.05, 1.56, 0.06, -1.56, -0.06, 1.58, -0.03, -1.58, 0.03, 1.56, -0.0, -1.56, 0.0, 1.57, -0.0, -1.57, 0.0, 1.57, -0.0, -1.57, 0.0, 1.57, 0.0, -1.57, -0.0, 1.56, -0.0, -1.56, 0.01, 1.56, 0.04, -1.56, -0.02, 1.54, -0.06, -1.52, 0.05, 1.56, 0.06, -1.56, -0.06, 1.58, -0.03, -1.58, 0.03, 1.56, -0.0, -1.56, 0.0, 1.57, -0.0, -1.57, 0.0, 1.57, -0.0, -1.57, 0.0, 1.57, 0.0, -1.57, -0.0, 1.56, -0.0, -1.56, 0.0, 1.56, 0.04, -1.56, -0.04, 1.54, -0.04, -1.53, 0.05, -0.0, -0.0, -0.0, -0.0, -0.0, -0.0, -0.0, -0.0, -0.0, -0.0, -0.0, 0.0, -0.0, -0.0, -0.0, -0.03, 0.0, -0.01, -0.0, -0.0, -0.0, -0.0, -0.0, -0.0, -0.0, -0.0, -0.0, -0.0, -0.0, 0.0, -0.0, -0.0, -0.0, -0.03, 0.0, -0.01], "structure": {"cell_A": [[0.0, 5.862, 0.0], [-8.809, 0.0, 0.0], [0.0, 0.0, 56.0]], "symbols": "Ni O Ni O Ni O Ni O Ni O Ni O Ni O Ni O Ni O Ni O Ni O Ni O Ni O Ni O Ni O Ni O Ni O Ni O Ni O Ni O Ni O Ni O Ni O Ni O Ni O Ni O Ni O Ni O Ni O Ni O Ni O Ni O Ni O Ni O Ni O Ni O Ni O Ni O Ni O Ni O Ni O Ni O Ni O Ni O Ni O Ni O Ni O Ni O Ni O Ni O Ni O Ni O Ni O Ni O Te Te Te Te Te Te Te Te Te Te Te Te Te Te Te Te Te Te Te Te Te Te Te Te Te Te Te Te Te Te Te Te Te Te Te Te", "substrate_atoms": 108, "positions_from_the_learned_potential_A": [[-5.88, 5.84, 7.19], [-4.41, 1.44, 7.18], [-5.88, 2.91, 7.19], [-4.41, 4.37, 7.17], [-4.41, 1.44, 9.29], [-5.88, 2.91, 9.31], [-4.41, 4.37, 9.29], [-5.87, 5.84, 9.3], [-5.87, 2.91, 11.39], [-4.41, 4.37, 11.41], [-5.87, 5.84, 11.39], [-4.41, 1.44, 11.41], [-4.4, 4.37, 13.5], [-5.87, 5.84, 13.5], [-4.4, 1.44, 13.5], [-5.87, 2.91, 13.5], [-5.87, 5.84, 15.57], [-4.4, 1.45, 15.57], [-5.87, 2.91, 15.57], [-4.4, 4.38, 15.57], [-4.4, 1.45, 17.65], [-5.87, 2.92, 17.65], [-4.4, 4.38, 17.65], [-5.87, 5.85, 17.65], [-5.87, 2.92, 19.77], [-4.4, 4.38, 19.73], [-5.87, 5.85, 19.77], [-4.4, 1.45, 19.73], [-4.4, 4.38, 21.88], [-5.87, 5.85, 21.83], [-4.4, 1.45, 21.88], [-5.87, 2.92, 21.84], [-5.87, 5.84, 24.01], [-4.41, 1.45, 23.95], [-5.87, 2.92, 24.0], [-4.4, 4.39, 23.96], [-2.94, 5.84, 7.19], [-1.47, 1.44, 7.18], [-2.94, 2.91, 7.19], [-1.47, 4.37, 7.17], [-1.47, 1.44, 9.29], [-2.94, 2.91, 9.31], [-1.47, 4.37, 9.29], [-2.94, 5.84, 9.3], [-2.94, 2.91, 11.39], [-1.47, 4.37, 11.41], [-2.94, 5.84, 11.39], [-1.47, 1.44, 11.41], [-1.47, 4.37, 13.5], [-2.94, 5.84, 13.5], [-1.47, 1.44, 13.5], [-2.94, 2.91, 13.5], [-2.94, 5.84, 15.57], [-1.47, 1.45, 15.57], [-2.94, 2.91, 15.57], [-1.47, 4.38, 15.57], [-1.47, 1.45, 17.65], [-2.94, 2.92, 17.65], [-1.47, 4.38, 17.65], [-2.94, 5.85, 17.65], [-2.94, 2.92, 19.77], [-1.47, 4.38, 19.73], [-2.94, 5.85, 19.77], [-1.47, 1.45, 19.73], [-1.47, 4.38, 21.87], [-2.94, 5.85, 21.83], [-1.47, 1.45, 21.87], [-2.94, 2.92, 21.84], [-2.93, 5.85, 23.97], [-1.46, 1.45, 23.93], [-2.92, 2.92, 24.01], [-1.46, 4.39, 23.94], [-0.0, 5.84, 7.19], [-7.34, 1.44, 7.18], [-0.0, 2.91, 7.19], [-7.34, 4.37, 7.17], [-7.34, 1.44, 9.29], [-0.0, 2.91, 9.31], [-7.34, 4.37, 9.29], [-0.0, 5.84, 9.3], [-0.0, 2.91, 11.39], [-7.34, 4.37, 11.41], [-0.0, 5.84, 11.39], [-7.34, 1.44, 11.41], [-7.34, 4.37, 13.5], [-8.81, 5.84, 13.5], [-7.34, 1.44, 13.5], [-8.81, 2.91, 13.5], [-8.81, 5.84, 15.57], [-7.34, 1.45, 15.57], [-8.81, 2.91, 15.57], [-7.34, 4.38, 15.57], [-7.34, 1.45, 17.65], [-8.81, 2.92, 17.65], [-7.34, 4.38, 17.65], [-8.81, 5.85, 17.65], [-8.81, 2.92, 19.77], [-7.34, 4.38, 19.73], [-8.81, 5.85, 19.76], [-7.34, 1.45, 19.73], [-7.34, 4.38, 21.87], [-8.81, 5.85, 21.82], [-7.34, 1.45, 21.87], [-8.81, 2.92, 21.83], [-0.01, 5.84, 23.97], [-7.34, 1.43, 23.93], [-0.0, 2.92, 23.97], [-7.35, 4.39, 23.93], [-5.09, 4.09, 48.83], [-3.38, 0.22, 47.88], [-5.14, 2.18, 46.76], [-2.95, 4.27, 44.81], [-5.6, 0.39, 43.77], [-2.98, 2.35, 42.72], [-5.17, 4.3, 40.85], [-3.4, 0.39, 39.81], [-5.18, 2.35, 38.77], [-2.96, 4.3, 36.9], [-5.6, 0.39, 35.85], [-2.98, 2.35, 34.81], [-5.17, 4.3, 32.94], [-3.4, 0.39, 31.9], [-5.14, 2.38, 30.85], [-2.97, 4.51, 28.96], [-5.65, 0.49, 27.76], [-3.06, 2.53, 26.98], [-0.68, 4.09, 48.83], [-7.78, 0.22, 47.88], [-0.74, 2.18, 46.76], [-7.35, 4.27, 44.81], [-1.2, 0.39, 43.77], [-7.38, 2.35, 42.72], [-0.76, 4.3, 40.85], [-7.8, 0.39, 39.81], [-0.77, 2.35, 38.77], [-7.37, 4.3, 36.9], [-1.2, 0.39, 35.85], [-7.38, 2.35, 34.81], [-0.76, 4.3, 32.94], [-7.8, 0.39, 31.9], [-0.75, 2.37, 30.86], [-7.42, 4.46, 28.91], [-1.24, 0.54, 27.74], [-7.3, 2.58, 26.84]], "relaxed_positions_A": [[-5.88, 5.84, 7.19], [-4.41, 1.44, 7.18], [-5.88, 2.91, 7.19], [-4.41, 4.37, 7.17], [-4.41, 1.44, 9.29], [-5.88, 2.91, 9.31], [-4.41, 4.37, 9.29], [-5.87, 5.84, 9.3], [-5.87, 2.91, 11.39], [-4.41, 4.37, 11.41], [-5.87, 5.84, 11.39], [-4.41, 1.44, 11.41], [-4.4, 4.37, 13.5], [-5.87, 5.84, 13.5], [-4.4, 1.44, 13.5], [-5.87, 2.91, 13.5], [-5.87, 5.84, 15.57], [-4.4, 1.45, 15.57], [-5.87, 2.91, 15.57], [-4.4, 4.38, 15.57], [-4.4, 1.45, 17.65], [-5.87, 2.92, 17.65], [-4.4, 4.38, 17.65], [-5.87, 5.85, 17.65], [-5.87, 2.92, 19.73], [-4.4, 4.38, 19.73], [-5.87, 5.85, 19.73], [-4.4, 1.45, 19.73], [-4.4, 4.39, 21.82], [-5.87, 5.86, 21.81], [-4.4, 1.46, 21.82], [-5.87, 2.92, 21.82], [-5.86, 5.86, 23.89], [-4.41, 1.46, 23.86], [-5.87, 2.95, 23.9], [-4.4, 4.41, 23.86], [-2.94, 5.84, 7.19], [-1.47, 1.44, 7.18], [-2.94, 2.91, 7.19], [-1.47, 4.37, 7.17], [-1.47, 1.44, 9.29], [-2.94, 2.91, 9.31], [-1.47, 4.37, 9.29], [-2.94, 5.84, 9.3], [-2.94, 2.91, 11.39], [-1.47, 4.37, 11.41], [-2.94, 5.84, 11.39], [-1.47, 1.44, 11.41], [-1.47, 4.37, 13.5], [-2.94, 5.84, 13.5], [-1.47, 1.44, 13.5], [-2.94, 2.91, 13.5], [-2.94, 5.84, 15.57], [-1.47, 1.45, 15.57], [-2.94, 2.91, 15.57], [-1.47, 4.38, 15.57], [-1.47, 1.45, 17.65], [-2.94, 2.92, 17.65], [-1.47, 4.38, 17.65], [-2.94, 5.85, 17.65], [-2.94, 2.92, 19.73], [-1.47, 4.38, 19.72], [-2.94, 5.85, 19.73], [-1.47, 1.45, 19.72], [-1.47, 4.39, 21.81], [-2.94, 5.85, 21.8], [-1.47, 1.46, 21.81], [-2.94, 2.92, 21.82], [-2.93, 5.86, 23.85], [-1.46, 1.46, 23.83], [-2.92, 2.94, 23.92], [-1.46, 4.41, 23.84], [-0.0, 5.84, 7.19], [-7.34, 1.44, 7.18], [-0.0, 2.91, 7.19], [-7.34, 4.37, 7.17], [-7.34, 1.44, 9.29], [-0.0, 2.91, 9.31], [-7.34, 4.37, 9.29], [-0.0, 5.84, 9.3], [-0.0, 2.91, 11.39], [-7.34, 4.37, 11.41], [-0.0, 5.84, 11.39], [-7.34, 1.44, 11.41], [-7.34, 4.37, 13.5], [-8.81, 5.84, 13.5], [-7.34, 1.44, 13.5], [-8.81, 2.91, 13.5], [-8.81, 5.84, 15.57], [-7.34, 1.45, 15.57], [-8.81, 2.91, 15.57], [-7.34, 4.38, 15.57], [-7.34, 1.45, 17.65], [-8.81, 2.92, 17.65], [-7.34, 4.38, 17.65], [-8.81, 5.85, 17.65], [-8.81, 2.92, 19.73], [-7.34, 4.38, 19.72], [-8.81, 5.85, 19.73], [-7.34, 1.45, 19.73], [-7.34, 4.39, 21.81], [-8.81, 5.86, 21.79], [-7.34, 1.46, 21.81], [-8.8, 2.92, 21.8], [-0.01, 5.86, 23.86], [-7.35, 1.44, 23.85], [-0.02, 2.94, 23.86], [-7.36, 4.41, 23.84], [-5.13, 4.16, 48.44], [-3.42, 0.29, 47.49], [-5.19, 2.25, 46.38], [-2.99, 4.34, 44.42], [-5.65, 0.46, 43.38], [-3.02, 2.42, 42.34], [-5.21, 4.37, 40.46], [-3.45, 0.46, 39.42], [-5.22, 2.42, 38.38], [-3.01, 4.37, 36.51], [-5.65, 0.46, 35.46], [-3.02, 2.42, 34.42], [-5.21, 4.37, 32.55], [-3.45, 0.46, 31.51], [-5.2, 2.45, 30.46], [-2.96, 4.5, 28.56], [-5.65, 0.49, 27.42], [-3.06, 2.51, 26.58], [-0.73, 4.16, 48.44], [-7.83, 0.29, 47.49], [-0.78, 2.25, 46.38], [-7.4, 4.34, 44.42], [-1.24, 0.46, 43.38], [-7.43, 2.42, 42.34], [-0.81, 4.37, 40.46], [-7.85, 0.46, 39.42], [-0.82, 2.42, 38.38], [-7.41, 4.37, 36.51], [-1.24, 0.46, 35.46], [-7.43, 2.42, 34.42], [-0.81, 4.37, 32.55], [-7.85, 0.46, 31.51], [-0.8, 2.43, 30.48], [-7.42, 4.43, 28.51], [-1.19, 0.54, 27.41], [-7.26, 2.59, 26.38]], "largest_force_eV_per_A": 0.068}, "run_times": ["structure search with the learned potential PET-MAD and D3 (144 atoms): 350 s on 16 vCPUs (AMD EPYC).", "r²SCAN+rVV10 potentials and edges of a bulk crystal in our DFT code, 2 runs (3 to 4 atoms): 4 to 7 s each on 16 vCPUs (AMD EPYC).", "HSE06 band edges of a bulk crystal in our DFT code, 2 runs (3 to 4 atoms): 7 to 9 s each on 16 vCPUs (AMD EPYC).", "r²SCAN+rVV10 relaxation of a slab in our DFT code, 4 runs (36 to 144 atoms): 70 to 3,606 s each on 16 vCPUs (AMD EPYC, Intel Xeon).", "r²SCAN+rVV10 single point of a slab in our DFT code (144 atoms): 482 s on 60 vCPUs (Intel Xeon).", "r²SCAN+rVV10 single point of a slab in our DFT code, 2 runs (36 to 108 atoms): 28 to 274 s each on 16 vCPUs (AMD EPYC)."]}